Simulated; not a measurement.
{"material": "I-42m Ag₂BaGeS₄(001) on Fm-3m BaSe(100)", "family": "junctions of semiconductors and insulators", "design": {"substrate": "BaSe", "film": "Ag2BaGeS4", "fit": 1}, "method": "One abrupt interface between two stoichiometric slabs in vacuum, at 0 K, with the film strained to the substrate. Indices are on the axes of each space group's standard setting. Each crystal was relaxed beforehand in r²SCAN+rVV10 in VASP. The learned potential PET-MAD ranked its faces and endings, and with D3 chose the arrangement, and but for magnetic metals and some other magnets set the film's thinning and inner displacements and each slab's far face, which DFT holds as they are. r²SCAN+rVV10 in our DFT code (PAW, 480 eV, dipole correction) relaxed up to 6 Å on each side of the interface, and the same atoms of each slab alone, for up to three pairs of endings. The values are those of the pair with the highest work of separation less the cost of its two cuts, which is the potential's less what the bare slabs gain in DFT. Band edges are those of the unstrained bulk crystals in HSE06, plus any spin–orbit shift from r²SCAN in VASP, lined up by the atoms' potentials in each slab's middle, and followed to the interface along any field there.", "check_against_measurements": {"summary": "The valence offsets were compared with published measurements on 103 pairs, whatever face was measured, and the conduction offsets on 40, many of them derived from measured gaps. They were 0.91 and 0.93 eV off (root mean square). Half of the valence offsets were within 0.38 eV, but 19 missed by over 1 eV, and the worst by 3.9 eV. Sorted afterwards, those with a face that is said to be made neutral by a partly filled plane, or with a warning of a field, did no better than predicting no change, and those with a gap of over 6 eV were about 1.2 eV off. The work and the dipole are unchecked. About a fifth of the library was added after this comparison: most of its magnets, ordered alloys and semimetals, every crystal of over 24 atoms, and those with Pr, Nd or a noble gas.", "properties": {"valence offset": {"bar": "missed, with a mean error in a change of 0.92 eV, against a bar of 0.35 and 1.76 for predicting no change", "least_change_taken_as_resolved": "0.95 eV"}, "conduction offset": {"bar": "missed, with a mean error in a change of 0.70 eV, against a bar of 0.35 and 1.42 for predicting no change", "least_change_taken_as_resolved": "0.95 eV"}}}, "known_limit": "Our DFT code often warns that a k-mesh, which is shifted off Γ, lacks the crystal's symmetry. For 107 bulk crystals with that warning, the HSE06 gaps were within 0.1 eV of VASP's. Its effect on the slabs is untested.", "warnings": ["Nothing tests how far the two crystals would react in time, or whether this interface could be grown. Other faces, endings or oxygen contents can give very different values."], "caution": "Some of these results are doubtful; see the notes after them.", "substrate": {"formula": "BaSe", "space_group": "Fm-3m", "lattice_lengths_A": [6.609, 6.609, 6.609], "face": "(100)", "cells_in_the_ending": 1, "outer_planes_before_relaxing": "BaSe, BaSe at 3.3 Å", "on_the_relaxed_bare_face": "each element's outermost atom lies at a depth of 0.0 Å for Se and 0.0 Å for Ba", "hse06_gap_eV": 2.67, "r2scan_rvv10_gap_without_spin_orbit_coupling_eV": 2.31, "spin_orbit_coupling_included": true, "bare_ionisation_energy_eV": 4.77, "bare_electron_affinity_eV": 2.1}, "film": {"formula": "Ag2BaGeS4", "space_group": "I-42m", "lattice_lengths_A": [6.813, 6.813, 8.001], "face": "(001)", "cells_in_the_ending": 1, "outer_planes_before_relaxing": "Ag, S₂ at 0.7 Å, BaGe at 2.0 Å (the cut goes through a plane of Ag₂, and leaves it partly filled, with Ag)", "on_the_relaxed_bare_face": "each element's outermost atom lies at a depth of 0.0 Å for S, 0.0 Å for Ag, 1.2 Å for Ge and 1.5 Å for Ba", "note": "The lattice lengths are the unstrained crystal's, and the bare levels the strained film's.", "hse06_gap_eV": 1.63, "r2scan_rvv10_gap_without_spin_orbit_coupling_eV": 0.98, "spin_orbit_coupling_included": true, "bare_ionisation_energy_eV": 5.51, "bare_electron_affinity_eV": 3.89}, "fit": "1 cell of Ag₂BaGeS₄(001) on 2 of BaSe(100), with [010] along [001], in 43.7 Å² and 72 atoms; the film is strained by −3.0% and −3.0% in the plane and +4.8% along its normal", "values": {"valence_offset_eV": 0.26, "conduction_offset_eV": -0.79, "work_of_separation_J_per_m2": 0.54, "shortest_distance_across_A": 2.72, "interface_dipole_eV": 1.0, "alignment": "straddling (type I), with the lower conduction edge in Ag₂BaGeS₄ and the higher valence edge in Ag₂BaGeS₄"}, "standard_errors": {}, "definitions": {"valence_offset_eV": "The film's valence edge less the substrate's.", "conduction_offset_eV": "The film's conduction edge less the substrate's.", "work_of_separation_J_per_m2": "The energy to part the interface into two relaxed slabs, with the film still strained.", "shortest_distance_across_A": "The shortest distance between an atom of the substrate and one of the film.", "interface_dipole_eV": "How far joining raises the film's levels against the substrate's, from where a common vacuum level puts them."}, "search": ["the learned potential PET-MAD, with D3's dispersion, relaxed 32 placings, and has a work of separation of 0.55 J/m² for this one", "BaSe ends, before relaxing and in one cell of its face, in BaSe, BaSe at 3.3 Å", "Ag₂BaGeS₄ ends, before relaxing and in one cell of its face, in Ag, S₂ at 0.7 Å, BaGe at 2.0 Å (the cut goes through a plane of Ag₂, and leaves it partly filled, with Ag)"], "other_endings": [], "bonding": "shortest distance across 2.72 Å (Ag–Se, the film's atom first); contacts within 1.17 times their covalent radii and 0.7 Å of both atoms' shortest: Ag–Se 2.3 per nm² at 2.72 Å, S–Ba 4.6 per nm² at 3.11–3.20 Å", "structure": {"cell_A": [[4.673, 4.673, 0.0], [-4.673, 4.673, 0.0], [0.0, 0.0, 57.6]], "symbols": "Ba Se Ba Se Ba Se Ba Se Ba Se Ba Se Ba Se Ba Se Ba Se Ba Se Ba Se Ba Se Ag S S Ba Ge S S Ag Ag S S Ba Ge S S Ag Ag S S Ba Ge S S Ag Ag S S Ba Ge S S Ag Ag S S Ba Ge S S Ag Ag S S Ba Ge S S Ag", "substrate_atoms": 24, "positions_from_the_learned_potential_A": [[2.34, 2.34, 7.25], [0.0, 0.01, 7.23], [0.0, 0.01, 10.48], [2.34, 2.34, 10.49], [2.34, 2.34, 13.8], [0.0, 0.0, 13.8], [0.0, 0.0, 17.11], [-2.34, 7.01, 17.11], [2.35, 2.36, 20.43], [0.02, 0.02, 20.37], [-4.61, 4.73, 23.67], [-2.26, 7.08, 23.74], [-2.33, 2.34, 7.25], [0.0, 4.68, 7.23], [0.0, 4.68, 10.48], [-2.34, 2.34, 10.49], [2.34, 7.01, 13.8], [-0.0, 4.67, 13.8], [-0.0, 4.67, 17.11], [-2.34, 2.34, 17.11], [2.31, 6.99, 20.45], [-0.03, 4.65, 20.4], [-0.07, 4.61, 23.71], [2.25, 6.93, 23.69], [-1.92, 4.25, 50.32], [-1.44, 6.56, 50.37], [2.27, 6.61, 50.37], [0.41, 1.89, 48.83], [0.41, 6.58, 49.16], [0.38, 8.32, 47.77], [0.44, 4.81, 47.8], [2.74, 4.23, 46.92], [-1.92, 4.23, 47.02], [-1.39, 1.9, 46.06], [-2.46, 6.55, 46.06], [0.42, 6.56, 44.8], [0.41, 1.89, 44.8], [0.42, 3.68, 43.52], [-4.26, 4.77, 43.53], [-1.92, 4.23, 42.71], [2.75, 4.23, 42.71], [-1.38, 6.56, 41.89], [2.2, 6.56, 41.9], [0.42, 1.89, 40.61], [0.41, 6.56, 40.61], [0.42, 8.35, 39.33], [0.42, 4.77, 39.33], [2.75, 4.23, 38.52], [-1.92, 4.23, 38.52], [-1.38, 1.89, 37.7], [-2.47, 6.56, 37.7], [0.42, 6.56, 36.42], [0.41, 1.89, 36.42], [0.42, 3.68, 35.14], [-4.26, 4.77, 35.14], [-1.92, 4.23, 34.33], [2.75, 4.23, 34.33], [-1.38, 6.56, 33.51], [2.2, 6.56, 33.51], [0.42, 1.89, 32.23], [0.41, 6.56, 32.23], [0.37, 8.36, 30.94], [0.38, 4.76, 30.95], [2.68, 4.07, 30.04], [-1.99, 4.36, 30.05], [-1.34, 1.89, 29.5], [-2.48, 6.54, 28.87], [0.57, 6.56, 28.16], [0.18, 1.88, 27.91], [-0.01, 3.78, 26.8], [-0.02, 9.33, 26.78], [2.43, 3.71, 26.13]], "relaxed_positions_A": [[2.34, 2.34, 7.25], [0.0, 0.01, 7.23], [0.0, 0.01, 10.48], [2.34, 2.34, 10.49], [2.34, 2.34, 13.8], [0.0, 0.0, 13.8], [0.0, 0.0, 17.11], [-2.34, 7.01, 17.11], [2.36, 2.36, 20.42], [0.03, 0.02, 20.38], [-4.59, 4.73, 23.65], [-2.24, 7.07, 23.78], [-2.33, 2.34, 7.25], [0.0, 4.68, 7.23], [0.0, 4.68, 10.48], [-2.34, 2.34, 10.49], [2.34, 7.01, 13.8], [0.0, 4.67, 13.8], [0.0, 4.67, 17.11], [-2.34, 2.34, 17.11], [2.32, 6.98, 20.43], [-0.02, 4.64, 20.42], [-0.07, 4.6, 23.71], [2.25, 6.91, 23.69], [-1.93, 4.25, 50.31], [-1.44, 6.56, 50.35], [2.26, 6.61, 50.36], [0.41, 1.89, 48.81], [0.41, 6.58, 49.15], [0.38, 8.32, 47.75], [0.44, 4.81, 47.78], [2.74, 4.23, 46.9], [-1.92, 4.23, 47.01], [-1.39, 1.91, 46.05], [-2.46, 6.55, 46.05], [0.41, 6.56, 44.79], [0.41, 1.89, 44.79], [0.41, 3.68, 43.51], [-4.26, 4.77, 43.51], [-1.93, 4.23, 42.69], [2.75, 4.23, 42.69], [-1.38, 6.56, 41.88], [2.2, 6.56, 41.88], [0.41, 1.89, 40.6], [0.41, 6.56, 40.6], [0.41, 8.35, 39.32], [0.41, 4.77, 39.32], [2.75, 4.23, 38.5], [-1.93, 4.23, 38.5], [-1.38, 1.89, 37.69], [-2.48, 6.56, 37.69], [0.41, 6.56, 36.41], [0.41, 1.89, 36.41], [0.41, 3.68, 35.13], [-4.26, 4.77, 35.13], [-1.93, 4.23, 34.31], [2.75, 4.23, 34.31], [-1.38, 6.56, 33.5], [2.2, 6.56, 33.5], [0.41, 1.89, 32.22], [0.41, 6.56, 32.22], [0.35, 8.36, 30.93], [0.36, 4.77, 30.93], [2.65, 4.1, 30.02], [-2.01, 4.34, 30.06], [-1.36, 1.89, 29.49], [-2.49, 6.54, 28.92], [0.54, 6.58, 28.13], [0.19, 1.88, 27.91], [0.02, 3.79, 26.81], [-0.0, 9.35, 26.77], [2.46, 3.74, 26.14]], "largest_force_eV_per_A": 0.047}, "notes_on_the_results": {"warnings": ["Ag₂BaGeS₄'s bare levels, and so the dipole, are those of its partly filled plane, and may be far from a real surface's. So may the line-up, where the crystals hardly bond."]}, "run_times": ["structure search with the learned potential PET-MAD and D3 (72 atoms): 110 s on 16 vCPUs (AMD EPYC).", "r²SCAN+rVV10 potentials and edges of a bulk crystal in our DFT code, 2 runs (2 to 8 atoms): 5 to 7 s each on 16 vCPUs (AMD EPYC, Intel Xeon).", "HSE06 band edges of a bulk crystal in our DFT code, 2 runs (2 to 8 atoms): 6 to 12 s each on 16 vCPUs (AMD EPYC).", "r²SCAN+rVV10 relaxation of a slab in our DFT code, 3 runs (24 to 72 atoms): 51 to 215 s each on 16 vCPUs (AMD EPYC, Intel Xeon).", "r²SCAN+rVV10 single point of a slab in our DFT code, 3 runs (24 to 72 atoms): 17 to 88 s each on 16 vCPUs (AMD EPYC)."]}